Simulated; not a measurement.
{"formula": "Ca2AgAtO6", "space_group": "R3", "property": "Bader charges", "method": {"name": "r²SCAN, with Bader's analysis of the density", "program": "our DFT code", "known_error": "In our tests on over 100 crystals, our DFT code's and VASP's mean charges of an element differed by 0.01 e in the median, and by about 0.3 e at most, in perchlorates, where our DFT code's match a calculation with all the electrons."}, "notes": ["A Bader charge is not an oxidation state: in a salt it's usually smaller, and in an alloy it also counts how the atoms share the space.", "Our own script averages the atoms' charges, and gives any maximum of the density on a bond between two like atoms of a non-metal or metalloid to those atoms.", "Electrons between the atoms, as in an electride, count as an atom's unless the density has a maximum there.", "The values leave out spin–orbit coupling.", "The remaining notes are on the crystal's structure and ground state.", "Nearly all the compounds of At from which the hull is built are copies of like elements' compounds, so a missing competing phase is likelier than usual.", "Spin–orbit coupling, left out unless a result names it, is strong in At. In our r²SCAN tests it raised four astatides' formation energies by 0.2 eV per At atom, lowered KAtF₄'s by as much, and narrowed the astatides' gaps by up to 0.9 eV.", "r²SCAN puts Cu's and Ag's filled d levels too high, so such a compound's gap is typically 0.8 to 1.5 eV too narrow, and can close."], "values": {"mean_charges_e": {"Ag": 0.84, "Ca": 1.62, "At": 3.12, "O": -1.2}, "mean_basin_volumes_Å3": {"Ag": 17.0, "Ca": 12.4, "At": 12.2, "O": 14.9}}, "structure": {"cell": {"a": 5.784, "c": 14.871}, "sites": [["Ag", "3a", 0, 0, 0], ["Ca", "3a", 0, 0, 0.2177], ["Ca", "3a", 0, 0, 0.725], ["At", "3a", 0, 0, 0.512], ["O", "9b", 0.017, 0.7353, 0.5983], ["O", "9b", 0.0614, 0.3461, 0.1077]], "relaxed_in": "r²SCAN", "starting_structure": "a guess, made by putting other elements into another crystal's structure, with its cell estimated from like compounds, by learned potentials and a fit to DFT's volumes"}, "ground_state": {"method": "r²SCAN", "program": "our DFT code", "energy_above_hull_meV_per_atom": 56, "magnetic_order": "none"}, "notes_on_the_results": {"notes": ["The remaining notes are on the crystal's structure and ground state.", "Spin–orbit coupling takes the ground state's density of states at the Fermi level from 0.06 to 0.04 per eV per atom."]}, "run_times": {"this_property": ["Our DFT code, r²SCAN single point with Bader charges (10 atoms, 9×9×9 k-mesh): 10 s on 16 vCPUs (AMD EPYC)."]}}